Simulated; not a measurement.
{"formula": "Na2Au2P2S6", "space_group": "C2", "property": "Bader charges", "method": {"name": "r²SCAN, with Bader's analysis of the density", "program": "our DFT code", "known_error": "In our tests on over 100 crystals, our DFT code's and VASP's mean charges of an element differed by 0.01 e in the median, and by about 0.3 e at most, in perchlorates, where our DFT code's match a calculation with all the electrons."}, "notes": ["Sites are numbered by element in the order of the structure's list, and are given only where an element's atoms differ by 0.05 e or more.", "A Bader charge is not an oxidation state: in a salt it's usually smaller, and in an alloy it also counts how the atoms share the space.", "Our own script averages the atoms' charges, and gives any maximum of the density on a bond between two like atoms of a non-metal or metalloid to those atoms.", "The values leave out spin–orbit coupling.", "The remaining notes are on the crystal's structure and ground state.", "The gap in r²SCAN is typically 20 to 30% too narrow, by our tests.", "With spin–orbit coupling a gap in r²SCAN is usually too narrow, so it needn't be nearer the real one than the gap without."], "structure": {"cell": {"a": 12.328, "b": 6.536, "c": 7.884, "beta": 120.83}, "sites": [["Na", "4c", 0.2111, 0, 0.7415], ["Au", "2a", 0, 0.2126, 0], ["Au", "2a", 0, 0.7342, 0], ["P", "4c", 0.0257, 0.4979, 0.6598], ["S", "4c", 0.0222, 0.2027, 0.3097], ["S", "4c", 0.1001, 0.709, 0.3404], ["S", "4c", 0.208, 0.5635, 0.8307]], "relaxed_in": "r²SCAN", "starting_structure": "a guess, made by putting other elements into another crystal's structure, and relaxing or resizing it with learned potentials"}, "values": {"mean_charges_e": {"Na": 0.89, "Au": 0.11, "P": 1.24, "S": -0.75}, "charges_of_unlike_sites_e": {"S1": -0.66, "S2": -0.65, "S3": -0.93}, "mean_basin_volumes_Å3": {"Na": 10.7, "Au": 26.0, "P": 11.4, "S": 29.4}}, "ground_state": {"method": "r²SCAN", "program": "our DFT code", "energy_above_hull_meV_per_atom": 4, "magnetic_order": "none"}, "notes_on_the_results": {"notes": ["The remaining notes are on the crystal's structure and ground state.", "The crystal's relaxation began in space group P1 with 12 atoms in the primitive cell, and ended within 0.03 Å of the higher symmetry of space group C2."]}, "run_times": {"this_property": ["Our DFT code, r²SCAN single point with Bader charges (12 atoms, 168 k-points): 8 s on 16 vCPUs (AMD EPYC)."]}}